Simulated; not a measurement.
{"material": "P-6m2 WN(10-10) on Fd-3m MgIn₂S₄(100)", "family": "metals on semiconductors and insulators", "design": {"substrate": "MgIn2S4", "film": "WN", "fit": 1}, "method": "One abrupt interface between two stoichiometric slabs in vacuum, at 0 K, with the film strained to the substrate. Indices are on the axes of each space group's standard setting. Each crystal was relaxed beforehand in r²SCAN+rVV10 in VASP. The learned potential PET-MAD ranked its faces and endings, and with D3 chose the arrangement, and but for magnetic metals and some other magnets set the film's thinning and inner displacements and each slab's far face, which DFT holds as they are. r²SCAN+rVV10 in our DFT code (PAW, 480 eV, dipole correction) relaxed up to 6 Å on each side of the interface, and the same atoms of each slab alone, for up to three pairs of endings. The values are those of the pair with the highest work of separation less the cost of its two cuts, which is the potential's less what the bare slabs gain in DFT. A further search with PET-MAD and D3 then tried MgIn₂S₄(100) ending in a chessboard of its tetrahedral cations, which needs a doubled cell. Its best pair of endings was relaxed in the same way, with its next if that was within 0.5 J/m², unless the potential put them over 1.5 J/m² behind the first search's best. They're ranked against single points of the first search's leading pair on that build, whose relaxed bare film they use where they share it. In that ranking the cuts' costs are from the bare slabs' DFT energies, with the potential's allowance for one face of a slab having relaxed more than the other. Any lead of under 0.4 J/m² then counts as a tie. Band edges are those of the unstrained bulk crystals in HSE06, plus any spin–orbit shift, lined up by the atoms' potentials in each slab's middle, and followed to the interface along any field there. The spin–orbit shifts of MgIn₂S₄ are from r²SCAN in VASP.", "check_against_measurements": {"summary": "The barriers were compared with published measurements on 249 pairs, whatever face was measured and with a pair's two barriers related by its measured gap, and were 0.45 eV off for electrons and 0.53 for holes (root mean square), with the largest misses on wide gaps. Their differences between two substrates under one metal beat predicting none, though for electrons only narrowly without the gaps of over 5 eV, but those between two metals on one substrate didn't: they were 0.44 eV off against 0.38, though 70% of those measured at 0.2 eV or more had the right sign. The works were compared with those of 62 pairs, mostly from liquid drops on ceramics or glass and then raised by 28% (the median by which the solid metals' calculated surface energies exceed their liquids' measured surface tensions), and were 0.76 J/m² too high on average, most of all on nitrides, SiC and diamond, and their differences were worse than predicting none (1.04 against 0.54 J/m²). The dipole is unchecked. Where two metals' barriers were calculated to differ by 0.65 eV or more, the measured difference was typically a third of that, so a ranking of metals is the calculation's, and may not hold in real contacts. The 25 electron barriers that were calculated at 0.6 eV or less, with 1.5 eV or more for holes, were 0.5 eV too low on average. About a fifth of the library was added after this comparison: most of its magnets, ordered alloys and semimetals, every crystal of over 24 atoms, and those with Pr, Nd or a noble gas. Eleven electron barriers with those metals, seven of them Cr's, were then 0.77 eV off, or 0.43 without Cr on BN, which was 2.2 eV too low. Three more were stopped unfinished.", "properties": {"electron barrier": {"bar": "missed, with an error in a change of substrate of 0.63 eV, against a bar of 0.40 and 1.31 for predicting no change", "least_change_taken_as_resolved": "0.65 eV"}, "hole barrier": {"bar": "missed, with an error in a change of substrate of 0.80 eV, against a bar of 0.40 and 1.71 for predicting no change", "least_change_taken_as_resolved": "0.8 eV"}}, "failed": {"a barrier's change between two metals on one substrate": "an error of 0.44 eV, against a bar of 0.40 and 0.38 for predicting no change", "work of separation": "an error in a change of 1.04 J/m², against a bar of 0.45 and 0.54 for predicting no change"}}, "known_limit": "Against measurements of liquid metals on crystals with a gap, this method's works of separation did worse than predicting no change. They are those of ideal, clean faces, and can be many times the measured ones, above all on diamond, SiC and nitrides. Our DFT code often warns that a k-mesh, which is shifted off Γ, lacks the crystal's symmetry. For 107 bulk crystals with that warning, the HSE06 gaps were within 0.1 eV of VASP's. Its effect on the slabs is untested.", "warnings": ["Nothing tests how far the two crystals would react in time, or whether this interface could be grown. Other faces, endings or oxygen contents can give very different values."], "caution": "Some of these results are doubtful; see the notes after them.", "substrate": {"formula": "MgIn2S4", "space_group": "Fd-3m", "lattice_lengths_A": [10.764, 10.764, 10.764], "face": "(100)", "cells_in_the_ending": 2, "outer_planes_before_relaxing": "Mg, In₄S₈ at 1.3 Å, Mg₂ at 2.7 Å", "on_the_relaxed_bare_face": "each element's outermost atom lies at a depth of 0.0 Å for S, 0.3 Å for Mg and 0.5 Å for In", "hse06_gap_eV": 2.73, "r2scan_rvv10_gap_without_spin_orbit_coupling_eV": 2.17, "spin_orbit_coupling_included": true, "bare_ionisation_energy_eV": 6.88, "bare_electron_affinity_eV": 4.15}, "film": {"formula": "WN", "space_group": "P-6m2", "lattice_lengths_A": [2.845, 2.845, 2.888], "face": "(10-10)", "cells_in_the_ending": 1, "outer_planes_before_relaxing": "N, W at 0.8 Å, N at 2.5 Å", "on_the_relaxed_bare_face": "each element's outermost atom lies at a depth of 0.0 Å for N and 0.7 Å for W", "note": "The lattice lengths are the unstrained crystal's, and the bare levels the strained film's.", "bare_work_function_eV": 5.16}, "fit": "13 cells of WN(10-10) on 2 of MgIn₂S₄(100), with [2-429] along [001], in 115.9 Å² and 228 atoms; the film is strained by +4.9% and +3.4% in the plane and −2.6% along its normal", "values": {"electron_barrier_eV": 0.92, "hole_barrier_eV": 1.8, "work_of_separation_J_per_m2": 0.89, "shortest_distance_across_A": 2.09, "interface_dipole_eV": 0.08}, "standard_errors": {}, "definitions": {"electron_barrier_eV": "The substrate's conduction edge less the Fermi level.", "hole_barrier_eV": "The Fermi level less the substrate's valence edge.", "work_of_separation_J_per_m2": "The energy to part the interface into two relaxed slabs, with the film still strained.", "shortest_distance_across_A": "The shortest distance between an atom of the substrate and one of the film.", "interface_dipole_eV": "How far joining raises the film's levels against the substrate's, from where a common vacuum level puts them."}, "search": ["the learned potential PET-MAD, with D3's dispersion, relaxed 32 placings in its first search and 32 more in its further one, and has a work of separation of 0.47 J/m² for the reported placing", "MgIn₂S₄(100) is made neutral by a partly filled outer plane, and ends, before relaxing and in 2 cells of its face, in Mg, In₄S₈ at 1.3 Å, Mg₂ at 2.7 Å", "WN ends, before relaxing and in one cell of its face, in N, W at 0.8 Å, N at 2.5 Å"], "other_endings": ["in the same functional, on the earlier build, with MgIn₂S₄ ending in InS₂, Mg at 1.4 Å, In₂S₄ at 2.8 Å (the cut goes through a plane of In₂S₄, and leaves it partly filled, with InS₂) (in 1 cell of its face), which ranks 0.53 J/m² behind: electron barrier 0.96 eV, hole barrier 1.77 eV, dipole −0.59 eV and work of separation 0.73 J/m², with a bare ionisation energy of 7.52 eV for MgIn₂S₄ and N–S nearest across (its joined cell's furthest atom, of W, moved 1.27 Å; less sure, for a rearranged joined cell and the start of a reaction or of mixing)"], "bonding": "shortest distance across 2.09 Å (N–Mg, the film's atom first); contacts within 1.17 times their covalent radii and 0.7 Å of both atoms' shortest: N–Mg 0.9 per nm² at 2.09 Å, N–In 0.9 per nm² at 2.44 Å, W–S 1.7 per nm² at 2.48–3.11 Å", "structure": {"cell_A": [[7.612, 7.612, 0.0], [-7.612, 7.612, 0.0], [0.0, 0.0, 43.2]], "symbols": "Mg S S S S In In In In S S S S Mg Mg S S S S In In In In S S S S Mg Mg S S S S In In In In S S S S Mg Mg S S S S In In In In S S S S Mg Mg S S S S In In In In S S S S Mg Mg S S S S In In In In S S S S Mg Mg S S S S In In In In S S S S Mg W N W N W N W N W N W N W N W N W N W N W N W N W N W N W N W N W N W N W N W N W N W N W N W N W N W N W N W N W N W N W N W N W N W N W N W N W N W N W N W N W N W N W N W N W N W N W N W N W N W N W N W N W N W N W N W N W N W N W N W N W N W N W N W N W N", "substrate_atoms": 98, "positions_from_the_learned_potential_A": [[-2.39, 3.82, 7.33], [-0.03, 9.23, 7.03], [-0.03, 13.6, 7.03], [-0.22, 1.94, 7.09], [-0.24, 5.66, 7.1], [5.69, 7.64, 7.53], [1.66, 7.45, 7.54], [-1.93, 7.58, 7.53], [-5.95, 7.76, 7.54], [-3.82, 5.8, 7.34], [3.81, 9.44, 7.34], [3.69, 5.95, 7.32], [-3.92, 9.28, 7.32], [0.02, 11.42, 8.38], [0.21, 3.8, 8.65], [1.99, 7.58, 10.04], [-2.05, 7.59, 10.06], [-5.62, 7.64, 10.04], [5.56, 7.64, 10.06], [3.74, 9.52, 9.94], [3.86, 5.69, 9.92], [-3.75, 9.53, 9.92], [-3.88, 5.71, 9.95], [-1.95, 11.42, 9.97], [1.97, 11.42, 10.02], [-1.99, 3.81, 9.94], [2.09, 3.81, 10.08], [-0.02, 7.62, 11.39], [7.59, 7.61, 11.39], [-3.81, 5.61, 12.59], [-3.81, 9.62, 12.59], [3.81, 5.61, 12.59], [3.81, 9.62, 12.59], [1.9, 3.81, 12.66], [-1.9, 3.81, 12.66], [1.9, 11.42, 12.66], [-1.9, 11.42, 12.66], [-0.0, 9.62, 12.73], [-0.0, 5.61, 12.73], [-0.0, 2.01, 12.73], [-0.0, 13.22, 12.73], [-3.81, 7.61, 14.01], [3.81, 7.61, 14.01], [-1.8, 3.81, 15.28], [1.8, 11.42, 15.28], [-1.8, 11.42, 15.28], [1.8, 3.81, 15.28], [0.0, 5.71, 15.35], [0.0, 1.9, 15.35], [-0.0, 13.32, 15.35], [-0.0, 9.51, 15.35], [-5.81, 7.61, 15.42], [-1.8, 7.61, 15.42], [1.8, 7.61, 15.42], [5.81, 7.61, 15.42], [3.81, 11.42, 16.7], [3.81, 3.81, 16.7], [0.0, 9.41, 17.97], [0.0, 13.42, 17.97], [0.0, 1.8, 17.97], [0.0, 5.81, 17.97], [5.71, 7.61, 18.04], [1.9, 7.61, 18.04], [-1.9, 7.61, 18.04], [-5.71, 7.61, 18.04], [-3.81, 5.81, 18.12], [3.81, 9.41, 18.12], [3.81, 5.81, 18.12], [-3.81, 9.41, 18.12], [0.03, 11.42, 19.37], [-0.01, 3.81, 19.34], [1.94, 7.62, 20.71], [-1.98, 7.6, 20.69], [-5.58, 7.59, 20.73], [5.56, 7.64, 20.63], [3.68, 9.52, 20.75], [3.84, 5.72, 20.72], [-3.68, 9.53, 20.72], [-3.82, 5.69, 20.76], [-1.9, 11.47, 20.84], [1.94, 11.45, 20.86], [-2.07, 3.76, 20.62], [2.1, 3.78, 20.53], [-0.04, 7.64, 22.23], [7.52, 7.56, 21.98], [-3.74, 5.59, 23.38], [-3.83, 9.65, 23.26], [3.79, 5.61, 23.26], [3.88, 9.63, 23.31], [1.88, 3.8, 23.02], [-1.77, 3.6, 23.13], [2.02, 11.42, 23.51], [-1.84, 11.67, 23.47], [-0.06, 9.93, 23.84], [-0.05, 5.41, 23.31], [0.21, 1.88, 23.38], [0.32, 13.45, 23.82], [-5.18, 7.6, 23.86], [2.88, 9.87, 36.17], [4.05, 8.12, 35.55], [4.34, 9.59, 33.94], [5.51, 7.81, 33.09], [2.87, 9.86, 31.49], [4.04, 8.11, 30.71], [4.35, 9.57, 29.1], [5.52, 7.82, 28.36], [2.91, 9.78, 26.69], [4.04, 8.05, 26.1], [-1.22, 4.6, 36.17], [-0.05, 2.85, 35.55], [0.25, 4.32, 33.94], [1.41, 2.54, 33.09], [-1.23, 4.59, 31.49], [-0.05, 2.84, 30.71], [0.23, 4.32, 29.13], [1.41, 2.54, 28.41], [-1.13, 4.61, 26.76], [-0.02, 2.97, 26.14], [5.8, 9.28, 36.17], [6.98, 7.54, 35.55], [-0.34, 1.39, 33.94], [-6.79, 7.23, 33.09], [5.8, 9.28, 31.49], [6.97, 7.52, 30.71], [-0.36, 1.38, 29.11], [-6.82, 7.14, 28.27], [5.83, 9.3, 26.76], [6.92, 7.67, 26.05], [2.29, 6.94, 36.17], [3.47, 5.19, 35.55], [3.76, 6.66, 33.94], [-2.69, 12.49, 33.09], [2.29, 6.93, 31.49], [3.46, 5.18, 30.71], [3.79, 6.63, 29.11], [-2.68, 12.48, 28.36], [2.25, 6.94, 26.77], [3.43, 5.18, 26.13], [1.71, 4.02, 36.17], [-4.73, 9.88, 35.55], [3.17, 3.73, 33.94], [-3.27, 9.57, 33.09], [1.7, 4.01, 31.49], [-4.74, 9.86, 30.71], [3.17, 3.71, 29.13], [-3.3, 9.54, 28.38], [1.74, 4.06, 26.79], [-4.78, 9.96, 26.12], [-6.49, 8.7, 36.17], [-5.32, 6.95, 35.55], [-5.02, 8.42, 33.94], [-3.86, 6.64, 33.09], [-6.5, 8.69, 31.49], [-5.32, 6.94, 30.71], [-5.06, 8.39, 29.1], [-3.89, 6.57, 28.3], [1.16, 1.22, 26.72], [-5.36, 7.24, 25.94], [0.53, 13.38, 36.17], [1.71, 11.63, 35.55], [2.0, 13.1, 33.94], [3.17, 11.32, 33.09], [0.53, 13.37, 31.49], [1.7, 11.62, 30.71], [1.99, 13.06, 29.0], [3.2, 11.34, 28.31], [0.37, 13.67, 26.44], [1.92, 11.39, 25.9], [5.22, 6.36, 36.17], [-1.22, 12.22, 35.55], [-0.93, 13.69, 33.94], [0.24, 11.91, 33.09], [5.21, 6.35, 31.49], [-1.23, 12.2, 30.71], [-0.9, 13.65, 29.03], [0.26, 11.83, 28.22], [5.09, 6.36, 26.71], [-1.39, 12.13, 25.96], [-2.98, 11.04, 36.17], [-1.8, 9.29, 35.55], [-1.51, 10.76, 33.94], [-0.34, 8.98, 33.09], [-2.98, 11.03, 31.49], [-1.81, 9.28, 30.71], [-1.49, 10.74, 29.07], [-0.33, 9.05, 28.31], [-2.99, 11.02, 26.75], [-1.89, 9.22, 26.09], [-3.56, 8.11, 36.17], [-2.39, 6.37, 35.55], [-2.1, 7.83, 33.94], [-0.93, 6.05, 33.09], [-3.57, 8.11, 31.49], [-2.4, 6.35, 30.71], [-2.12, 7.82, 29.11], [-0.92, 6.13, 28.39], [-3.54, 8.11, 26.75], [-2.35, 6.38, 26.1], [-4.15, 5.19, 36.17], [-2.98, 3.44, 35.55], [-2.68, 4.9, 33.94], [-1.52, 3.13, 33.09], [-4.15, 5.18, 31.49], [-2.98, 3.42, 30.71], [-2.71, 4.89, 29.09], [-1.51, 3.14, 28.39], [-3.96, 5.07, 26.65], [-2.85, 3.43, 26.06], [-0.05, 10.46, 36.17], [1.12, 8.71, 35.55], [1.42, 10.17, 33.94], [2.58, 8.4, 33.09], [-0.06, 10.45, 31.49], [1.12, 8.69, 30.71], [1.41, 10.16, 29.05], [2.6, 8.41, 28.38], [-0.02, 10.42, 26.57], [1.19, 8.57, 26.09], [-0.64, 7.53, 36.17], [0.54, 5.78, 35.55], [0.83, 7.25, 33.94], [2.0, 5.47, 33.09], [-0.64, 7.52, 31.49], [0.53, 5.76, 30.71], [0.84, 7.25, 29.12], [2.01, 5.5, 28.41], [-0.66, 7.53, 26.75], [0.58, 5.8, 26.16]], "relaxed_positions_A": [[-2.39, 3.82, 7.33], [-0.03, 9.23, 7.03], [-0.03, 13.6, 7.03], [-0.22, 1.94, 7.09], [-0.24, 5.66, 7.1], [5.69, 7.64, 7.53], [1.66, 7.45, 7.54], [-1.93, 7.58, 7.53], [-5.95, 7.76, 7.54], [-3.82, 5.8, 7.34], [3.81, 9.44, 7.34], [3.69, 5.95, 7.32], [-3.92, 9.28, 7.32], [0.02, 11.42, 8.38], [0.21, 3.8, 8.65], [1.99, 7.58, 10.04], [-2.05, 7.59, 10.06], [-5.62, 7.64, 10.04], [5.56, 7.64, 10.06], [3.74, 9.52, 9.94], [3.86, 5.69, 9.92], [-3.75, 9.53, 9.92], [-3.88, 5.71, 9.95], [-1.95, 11.42, 9.97], [1.97, 11.42, 10.02], [-1.99, 3.81, 9.94], [2.09, 3.81, 10.08], [-0.02, 7.62, 11.39], [7.59, 7.61, 11.39], [-3.81, 5.61, 12.59], [-3.81, 9.62, 12.59], [3.81, 5.61, 12.59], [3.81, 9.62, 12.59], [1.9, 3.81, 12.66], [-1.9, 3.81, 12.66], [1.9, 11.42, 12.66], [-1.9, 11.42, 12.66], [0.0, 9.62, 12.73], [0.0, 5.61, 12.73], [0.0, 2.01, 12.73], [0.0, 13.22, 12.73], [-3.81, 7.61, 14.01], [3.81, 7.61, 14.01], [-1.8, 3.81, 15.28], [1.8, 11.42, 15.28], [-1.8, 11.42, 15.28], [1.8, 3.81, 15.28], [0.0, 5.71, 15.35], [0.0, 1.9, 15.35], [0.0, 13.32, 15.35], [0.0, 9.51, 15.35], [-5.81, 7.61, 15.42], [-1.8, 7.61, 15.42], [1.8, 7.61, 15.42], [5.81, 7.61, 15.42], [3.81, 11.42, 16.7], [3.81, 3.81, 16.7], [0.0, 9.41, 17.97], [0.0, 13.42, 17.97], [0.0, 1.8, 17.97], [0.0, 5.81, 17.97], [5.71, 7.61, 18.04], [1.9, 7.61, 18.04], [-1.9, 7.61, 18.04], [-5.71, 7.61, 18.04], [-3.81, 5.81, 18.12], [3.81, 9.41, 18.12], [3.81, 5.81, 18.12], [-3.81, 9.41, 18.12], [0.08, 11.41, 19.37], [-0.01, 3.81, 19.35], [1.97, 7.61, 20.72], [-1.99, 7.6, 20.69], [-5.61, 7.58, 20.7], [5.57, 7.64, 20.64], [3.7, 9.53, 20.79], [3.85, 5.73, 20.74], [-3.78, 9.49, 20.7], [-3.81, 5.68, 20.75], [-1.94, 11.41, 20.74], [1.96, 11.46, 20.92], [-2.04, 3.77, 20.67], [2.08, 3.82, 20.59], [-0.02, 7.68, 22.23], [7.53, 7.67, 22.02], [-3.69, 5.57, 23.39], [-3.88, 9.57, 23.28], [3.93, 5.52, 23.33], [3.91, 9.63, 23.4], [1.87, 3.87, 23.1], [-1.77, 3.68, 23.2], [2.07, 11.4, 23.64], [-1.94, 11.32, 23.28], [0.01, 9.87, 23.79], [-0.02, 5.53, 23.45], [0.18, 2.01, 23.41], [0.39, 13.57, 23.84], [-5.08, 7.48, 24.04], [3.11, 10.0, 36.39], [4.28, 8.25, 35.78], [4.58, 9.72, 34.16], [5.74, 7.94, 33.31], [3.1, 9.99, 31.72], [4.28, 8.24, 30.93], [4.59, 9.69, 29.37], [5.94, 8.29, 28.61], [3.2, 9.92, 26.85], [4.39, 8.25, 26.33], [-0.99, 4.73, 36.39], [0.18, 2.98, 35.78], [0.48, 4.45, 34.16], [1.64, 2.67, 33.31], [-0.99, 4.72, 31.72], [0.18, 2.97, 30.93], [0.47, 4.45, 29.38], [1.69, 2.49, 28.59], [-0.98, 4.62, 26.92], [0.21, 2.98, 26.33], [6.04, 9.41, 36.39], [7.21, 7.67, 35.78], [-0.11, 1.52, 34.16], [-6.55, 7.35, 33.31], [6.03, 9.41, 31.72], [7.2, 7.65, 30.93], [-0.03, 1.56, 29.37], [-6.91, 6.58, 27.9], [6.14, 9.46, 26.93], [7.19, 8.02, 26.09], [2.52, 7.07, 36.39], [3.7, 5.32, 35.78], [3.99, 6.79, 34.16], [-2.46, 12.62, 33.31], [2.52, 7.06, 31.72], [3.69, 5.31, 30.93], [3.74, 6.53, 29.18], [-2.47, 12.33, 28.51], [1.96, 7.1, 26.92], [3.68, 4.86, 26.26], [1.94, 4.14, 36.39], [-4.5, 10.01, 35.78], [3.4, 3.86, 34.16], [-3.04, 9.7, 33.31], [1.93, 4.14, 31.72], [-4.51, 9.99, 30.93], [3.48, 3.63, 29.34], [-2.96, 9.62, 28.61], [1.98, 3.93, 26.95], [-4.54, 9.81, 26.32], [-6.26, 8.83, 36.39], [-5.09, 7.08, 35.78], [-4.79, 8.55, 34.16], [-3.63, 6.77, 33.31], [-6.26, 8.82, 31.72], [-5.09, 7.06, 30.93], [-4.79, 8.41, 29.33], [-3.83, 6.53, 28.47], [1.36, 1.06, 26.97], [-4.92, 7.18, 26.1], [0.77, 13.51, 36.39], [1.94, 11.76, 35.78], [2.23, 13.23, 34.16], [3.4, 11.45, 33.31], [0.76, 13.5, 31.72], [1.93, 11.75, 30.93], [2.05, 13.16, 29.15], [3.37, 11.47, 28.51], [-0.22, 13.71, 26.24], [2.1, 11.48, 26.08], [5.45, 6.49, 36.39], [-0.99, 12.35, 35.78], [-0.69, 13.82, 34.16], [0.47, 12.04, 33.31], [5.45, 6.48, 31.72], [-0.99, 12.33, 30.93], [-1.1, 13.98, 29.1], [0.56, 11.72, 28.5], [4.8, 6.42, 26.75], [-1.06, 11.9, 26.15], [-2.75, 11.17, 36.39], [-1.57, 9.42, 35.78], [-1.28, 10.89, 34.16], [-0.11, 9.11, 33.31], [-2.75, 11.16, 31.72], [-1.58, 9.41, 30.93], [-1.19, 10.86, 29.33], [0.01, 9.25, 28.56], [-2.72, 10.9, 26.91], [-1.64, 9.12, 26.33], [-3.33, 8.24, 36.39], [-2.16, 6.49, 35.78], [-1.86, 7.96, 34.16], [-0.7, 6.18, 33.31], [-3.34, 8.23, 31.72], [-2.16, 6.48, 30.93], [-1.64, 7.94, 29.31], [-0.88, 5.93, 28.57], [-3.46, 8.14, 26.97], [-2.19, 6.29, 26.25], [-3.92, 5.32, 36.39], [-2.74, 3.57, 35.78], [-2.45, 5.03, 34.16], [-1.28, 3.26, 33.31], [-3.92, 5.31, 31.72], [-2.75, 3.55, 30.93], [-2.6, 5.0, 29.33], [-1.27, 3.32, 28.6], [-3.89, 5.18, 26.83], [-2.67, 3.52, 26.21], [0.18, 10.59, 36.39], [1.35, 8.84, 35.78], [1.65, 10.3, 34.16], [2.81, 8.53, 33.31], [0.18, 10.58, 31.72], [1.35, 8.82, 30.93], [1.71, 10.27, 29.35], [2.9, 8.69, 28.58], [0.32, 10.49, 26.83], [1.57, 8.9, 26.24], [-0.41, 7.66, 36.39], [0.77, 5.91, 35.78], [1.06, 7.38, 34.16], [2.23, 5.6, 33.31], [-0.41, 7.65, 31.72], [0.76, 5.89, 30.93], [1.11, 7.53, 29.22], [2.29, 5.11, 28.59], [-0.74, 7.49, 26.96], [0.77, 5.66, 26.38]], "largest_force_eV_per_A": 0.077}, "notes_on_the_results": {"warnings": ["MgIn₂S₄'s bare levels, and so the dipole, are those of its partly filled plane, and may be far from a real surface's. So may the line-up, where the crystals hardly bond.", "The joined cell has rearranged, moving an atom of Mg in MgIn₂S₄ by 1.5 Å and an atom of W in WN by 1.2 Å, and another search could end elsewhere.", "The crystals have begun to react or mix, and the values include that. These atoms have lost at least half of their shortest bonds to their own crystal, and are bonded to the other: 1 W of WN (from N to S).", "Alone, the slab of MgIn₂S₄ has rearranged, moving an atom of Mg by 2.0 Å. Its bare levels are that slab's, and the work is measured against it.", "The comparison with measurements was made on an earlier build than this pair's runs, and wasn't repeated on theirs."]}, "run_times": ["structure search with the learned potential PET-MAD and D3 (228 atoms): 435 s on 16 vCPUs (AMD EPYC).", "r²SCAN+rVV10 potentials and edges of a bulk crystal in our DFT code (14 atoms): 9 s on 16 vCPUs (AMD EPYC).", "HSE06 band edges of a bulk crystal in our DFT code (14 atoms): 21 s on 16 vCPUs (Intel Xeon).", "r²SCAN+rVV10 relaxation of a slab in our DFT code, 4 runs (98 to 228 atoms): 119 to 2,199 s each on 16 vCPUs (AMD EPYC, Intel Xeon).", "r²SCAN+rVV10 single point of a slab in our DFT code (228 atoms): 511 s on 60 vCPUs (Intel Xeon).", "r²SCAN+rVV10 single point of a slab in our DFT code, 2 runs (98 to 130 atoms): 183 to 192 s each on 16 vCPUs (Intel Xeon).", "structure search with the learned potential PET-MAD and D3 (228 atoms): 713 s on 16 vCPUs (Intel Xeon).", "r²SCAN+rVV10 single point of a slab in our DFT code, 2 runs (228 atoms): 554 to 591 s each on 32 vCPUs (Intel Xeon).", "r²SCAN+rVV10 single point of a slab in our DFT code, 3 runs (98 to 130 atoms): 298 to 526 s each on 16 vCPUs (Intel Xeon).", "potentials and band edges of a bulk crystal in our DFT code, in r²SCAN+rVV10 (14 atoms): 10 s on 16 vCPUs (Intel Xeon).", "r²SCAN+rVV10 relaxation of a slab in our DFT code (228 atoms): 2,343 s on 32 vCPUs (Intel Xeon).", "r²SCAN+rVV10 relaxation of a slab in our DFT code (98 atoms): 65 s on 16 vCPUs (Intel Xeon).", "energies of bare slabs, with their faces cut and relaxed, in the learned potential PET-MAD with D3 (98 atoms): 104 s on 4 vCPUs (AMD EPYC).", "HSE06 band edges of MgIn₂S₄, at listed points and over the zone, in our DFT code (14 atoms): 29 s on 16 vCPUs (Intel Xeon)."]}